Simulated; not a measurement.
{"series": "Al clusters on monolayer MoTe₂", "what_changes": "the number of atoms", "about": "These values are gathered from the members' own records, and the series may have further members that aren't given here. A pair of members is compared in the methods that have both. The methods disagree on it if two put it in opposite orders, each by more than any stated margin, and it's otherwise too close to tell if one is within that margin. Signs are counted likewise. A percentage is null where the mean size is within the margin. Agreement between methods doesn't show that they're right.", "quantities": [{"quantity": "binding of the last atom, against a lone adatom, in eV", "methods_and_checks": ["Slab DFT in our DFT code, on the lowest flat and heaped clusters that a search with learned potentials and DFT found. Each semilocal method relaxed those, and any hybrid's or VASP's values are single points. A positive binding is a gain. One that breaks or much stretches a bond of the slab counts as reacted, and is used only where no other was found, or where most clusters react. A cluster is heaped if an atom sits on top of others, or stands over 1.2 Å above one and clearly further from the slab, so an upright one counts. Any other is called flat, and can be tilted, puckered or even three-dimensional. Either may be a saddle. This method missed our own marks against measurements. In r²SCAN+rVV10, dimers' binding on metals had a median error of 47% (0.09 eV; always guessing the measured median gives 34%), too strong in 6 of 14, with the right sign in 10 of 11 changes over 0.1 eV. Lone atoms' binding, nearly all on metals, had a median error of 26% (0.53 eV; always guessing the measured median gives 15%), too strong in 21 of 26, with the right sign in 48 of 62 changes over 0.1 eV. Whether the flat cluster of six is the lower gave the observed wetting in 50 of 59 pairs, and wrongly said 'wets' in 9 and 'does not wet' in 0, while guessing that metals alone are wetted gets 50. No nitride, silica or passivated face was among these. The search can miss a form's lowest cluster, and the slab, its mesh or a sheet's cell can be too small. A search of twice the effort from another seed, on 25 random pairs whose surface mostly stays intact, ended over 0.1 eV lower for 8 of 129 structures and as much higher for 1 (by at most 1.2 eV, or 11% of that one's binding against free atoms). It found 6 forms that the first hadn't, and missed 3. With a denser mesh (and a metal one layer thicker) or a wider sheet, the binding per atom of 12 clusters of four against free atoms moved by at most 0.09 eV (2%). Heaped less flat moved by at most 0.11 eV (10% of its mean size), but for one case whose new search missed the lowest heap, by 2.0 eV."], "members": [{"member": "2 atoms", "note": "Its own record lists doubts.", "r²SCAN+rVV10": 0.34, "PBEsol": 0.5, "rev-vdW-DF2": 0.46, "HSE06+D3(BJ)": 0.06}, {"member": "3 atoms", "note": "Its own record lists doubts.", "r²SCAN+rVV10": 1.0, "PBEsol": 0.78, "rev-vdW-DF2": 0.81}, {"member": "4 atoms", "note": "Its own record lists doubts.", "r²SCAN+rVV10": 1.46, "PBEsol": 1.6, "rev-vdW-DF2": 1.51}, {"member": "5 atoms", "note": "Its own record lists doubts.", "r²SCAN+rVV10": 1.03, "PBEsol": 1.07, "rev-vdW-DF2": 0.87}, {"member": "6 atoms", "note": "Its own record lists doubts.", "r²SCAN+rVV10": 2.03, "PBEsol": 1.98, "rev-vdW-DF2": 1.76}], "agreement": {"margin": 0.05, "all methods": {"on_each_member's_sign": {"agree": 5, "disagree": 0}, "on_each_pair's_order": {"agree": 9, "disagree": 0, "too_close_to_tell": 1}}, "PBEsol against r²SCAN+rVV10": {"on_each_member's_sign": {"agree": 5, "disagree": 0}, "on_each_pair's_order": {"agree": 9, "disagree": 0, "too_close_to_tell": 1}, "mean_difference": 0.014, "mean_absolute_difference_as_percent_of_the_mean_size": 10.4, "mean_absolute_difference_in_changes_between_members_as_percent_of_their_mean_size": 24.7}, "rev-vdW-DF2 against r²SCAN+rVV10": {"on_each_member's_sign": {"agree": 5, "disagree": 0}, "on_each_pair's_order": {"agree": 9, "disagree": 0, "too_close_to_tell": 1}, "mean_difference": -0.09, "mean_absolute_difference_as_percent_of_the_mean_size": 13.5, "mean_absolute_difference_in_changes_between_members_as_percent_of_their_mean_size": 26.6}}}, {"quantity": "energy per atom over the bulk metal, in eV", "methods_and_checks": ["Slab DFT in our DFT code, on the lowest flat and heaped clusters that a search with learned potentials and DFT found. Each semilocal method relaxed those, and any hybrid's or VASP's values are single points. A positive binding is a gain. One that breaks or much stretches a bond of the slab counts as reacted, and is used only where no other was found, or where most clusters react. A cluster is heaped if an atom sits on top of others, or stands over 1.2 Å above one and clearly further from the slab, so an upright one counts. Any other is called flat, and can be tilted, puckered or even three-dimensional. Either may be a saddle. This method missed our own marks against measurements. In r²SCAN+rVV10, dimers' binding on metals had a median error of 47% (0.09 eV; always guessing the measured median gives 34%), too strong in 6 of 14, with the right sign in 10 of 11 changes over 0.1 eV. Lone atoms' binding, nearly all on metals, had a median error of 26% (0.53 eV; always guessing the measured median gives 15%), too strong in 21 of 26, with the right sign in 48 of 62 changes over 0.1 eV. Whether the flat cluster of six is the lower gave the observed wetting in 50 of 59 pairs, and wrongly said 'wets' in 9 and 'does not wet' in 0, while guessing that metals alone are wetted gets 50. No nitride, silica or passivated face was among these. The search can miss a form's lowest cluster, and the slab, its mesh or a sheet's cell can be too small. A search of twice the effort from another seed, on 25 random pairs whose surface mostly stays intact, ended over 0.1 eV lower for 8 of 129 structures and as much higher for 1 (by at most 1.2 eV, or 11% of that one's binding against free atoms). It found 6 forms that the first hadn't, and missed 3. With a denser mesh (and a metal one layer thicker) or a wider sheet, the binding per atom of 12 clusters of four against free atoms moved by at most 0.09 eV (2%). Heaped less flat moved by at most 0.11 eV (10% of its mean size), but for one case whose new search missed the lowest heap, by 2.0 eV."], "members": [{"member": "2 atoms", "note": "Its own record lists doubts.", "r²SCAN+rVV10": 2.13, "PBEsol": 1.99, "rev-vdW-DF2": 1.79}, {"member": "3 atoms", "note": "Its own record lists doubts.", "r²SCAN+rVV10": 1.85, "PBEsol": 1.81, "rev-vdW-DF2": 1.6}, {"member": "4 atoms", "note": "Its own record lists doubts.", "r²SCAN+rVV10": 1.6, "PBEsol": 1.52, "rev-vdW-DF2": 1.33}, {"member": "5 atoms", "note": "Its own record lists doubts.", "r²SCAN+rVV10": 1.53, "PBEsol": 1.45, "rev-vdW-DF2": 1.29}, {"member": "6 atoms", "note": "Its own record lists doubts.", "r²SCAN+rVV10": 1.32, "PBEsol": 1.25, "rev-vdW-DF2": 1.12}], "agreement": {"margin": 0.04, "all methods": {"on_each_member's_sign": {"agree": 5, "disagree": 0}, "on_each_pair's_order": {"agree": 9, "disagree": 0, "too_close_to_tell": 1}}, "PBEsol against r²SCAN+rVV10": {"on_each_member's_sign": {"agree": 5, "disagree": 0}, "on_each_pair's_order": {"agree": 10, "disagree": 0}, "mean_difference": -0.082, "mean_absolute_difference_as_percent_of_the_mean_size": 4.9, "mean_absolute_difference_in_changes_between_members_as_percent_of_their_mean_size": 10.8}, "rev-vdW-DF2 against r²SCAN+rVV10": {"on_each_member's_sign": {"agree": 5, "disagree": 0}, "on_each_pair's_order": {"agree": 9, "disagree": 0, "too_close_to_tell": 1}, "mean_difference": -0.26, "mean_absolute_difference_as_percent_of_the_mean_size": 15.4, "mean_absolute_difference_in_changes_between_members_as_percent_of_their_mean_size": 16.0}}}, {"quantity": "heaped less flat, for the whole cluster (positive if flat is lower), in eV", "methods_and_checks": ["Slab DFT in our DFT code, on the lowest flat and heaped clusters that a search with learned potentials and DFT found. Each semilocal method relaxed those, and any hybrid's or VASP's values are single points. A positive binding is a gain. One that breaks or much stretches a bond of the slab counts as reacted, and is used only where no other was found, or where most clusters react. A cluster is heaped if an atom sits on top of others, or stands over 1.2 Å above one and clearly further from the slab, so an upright one counts. Any other is called flat, and can be tilted, puckered or even three-dimensional. Either may be a saddle. This method missed our own marks against measurements. In r²SCAN+rVV10, dimers' binding on metals had a median error of 47% (0.09 eV; always guessing the measured median gives 34%), too strong in 6 of 14, with the right sign in 10 of 11 changes over 0.1 eV. Lone atoms' binding, nearly all on metals, had a median error of 26% (0.53 eV; always guessing the measured median gives 15%), too strong in 21 of 26, with the right sign in 48 of 62 changes over 0.1 eV. Whether the flat cluster of six is the lower gave the observed wetting in 50 of 59 pairs, and wrongly said 'wets' in 9 and 'does not wet' in 0, while guessing that metals alone are wetted gets 50. No nitride, silica or passivated face was among these. The search can miss a form's lowest cluster, and the slab, its mesh or a sheet's cell can be too small. A search of twice the effort from another seed, on 25 random pairs whose surface mostly stays intact, ended over 0.1 eV lower for 8 of 129 structures and as much higher for 1 (by at most 1.2 eV, or 11% of that one's binding against free atoms). It found 6 forms that the first hadn't, and missed 3. With a denser mesh (and a metal one layer thicker) or a wider sheet, the binding per atom of 12 clusters of four against free atoms moved by at most 0.09 eV (2%). Heaped less flat moved by at most 0.11 eV (10% of its mean size), but for one case whose new search missed the lowest heap, by 2.0 eV."], "members": [{"member": "3 atoms", "note": "Its own record lists doubts.", "r²SCAN+rVV10": 0.39, "PBEsol": 0.28, "rev-vdW-DF2": 0.34}, {"member": "4 atoms", "note": "Its own record lists doubts.", "r²SCAN+rVV10": 0.46, "PBEsol": 0.43, "rev-vdW-DF2": 0.64, "HSE06+D3(BJ)": 0.56, "r²SCAN+rVV10 in VASP": 0.46}, {"member": "5 atoms", "note": "Its own record lists doubts.", "r²SCAN+rVV10": -0.08, "PBEsol": -0.17, "rev-vdW-DF2": -0.11}, {"member": "6 atoms", "note": "Its own record lists doubts.", "r²SCAN+rVV10": -0.79, "PBEsol": -0.78, "rev-vdW-DF2": -0.61, "HSE06+D3(BJ)": -0.4}], "agreement": {"margin": 0.05, "all methods": {"on_each_member's_sign": {"agree": 4, "disagree": 0}, "on_each_pair's_order": {"agree": 6, "disagree": 0}}, "PBEsol against r²SCAN+rVV10": {"on_each_member's_sign": {"agree": 4, "disagree": 0}, "on_each_pair's_order": {"agree": 6, "disagree": 0}, "mean_difference": -0.055, "mean_absolute_difference_as_percent_of_the_mean_size": 14.0, "mean_absolute_difference_in_changes_between_members_as_percent_of_their_mean_size": 10.0}, "rev-vdW-DF2 against r²SCAN+rVV10": {"on_each_member's_sign": {"agree": 4, "disagree": 0}, "on_each_pair's_order": {"agree": 6, "disagree": 0}, "mean_difference": 0.07, "mean_absolute_difference_as_percent_of_the_mean_size": 25.6, "mean_absolute_difference_in_changes_between_members_as_percent_of_their_mean_size": 21.3}, "HSE06+D3(BJ) against r²SCAN+rVV10": {"on_each_member's_sign": {"agree": 2, "disagree": 0}, "on_each_pair's_order": {"agree": 1, "disagree": 0}, "mean_difference": 0.245, "mean_absolute_difference_as_percent_of_the_mean_size": 39.2, "mean_absolute_difference_in_changes_between_members_as_percent_of_their_mean_size": 23.2}}}]}